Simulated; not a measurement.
{"series": "Ordered monolayers: R = 1H,1H,2H,2H-perfluorodecyl; hydroxylated α-Al₂O₃(1-102), with 4.1 terminal OH and 4.1 bridging OH per nm²; 2.74 molecules per nm²", "what_changes": "the head", "about": "These values are gathered from the members' own records, and the series may have further members that aren't given here. A pair of members is compared in the methods that have both. The methods disagree on it if two put it in opposite orders, each by more than any stated margin, and it's otherwise too close to tell if one is within that margin. Signs are counted likewise. A percentage is null where the mean size is within the margin. Agreement between methods doesn't show that they're right.", "quantities": [{"quantity": "the energy of the equation, per molecule, in eV", "methods_and_checks": ["Plane-wave PAW DFT in VASP 6.6.1, at 0 K with no vibrations. rev-vdW-DF2 relaxed the structures, and r²SCAN+rVV10, optB88-vdW and BEEF-vdW are single points on those. The values are for the face as it was prepared, unless a doubt says otherwise. These calculations missed our marks against measured monolayers, as their changes of work function are off by 69 to 87%, mostly too negative, and their energies are unchecked. A second, harder search of 55 random layers found a packing over 0.1 eV lower for 3 of them, by up to 0.3 eV (16%). It moved their changes of work function, which depend strongly on the packing, by about 0.14 eV (12%) on average, and by up to 1.6 eV."], "members": [{"member": "O–H* + R–Si(OH)₃ → O–Si(OH)₂R* + H₂O", "rev-vdW-DF2": -2.49, "r²SCAN+rVV10": -2.83, "optB88-vdW": -3.03, "BEEF-vdW": -2.27}, {"member": "O–H* + R–SiMe₂(NMe₂) → O–SiMe₂R* + HNMe₂", "rev-vdW-DF2": -1.4, "r²SCAN+rVV10": -1.67, "optB88-vdW": -1.96, "BEEF-vdW": -1.43}], "agreement": {"margin": 0.1, "all methods": {"on_each_member's_sign": {"agree": 2, "disagree": 0}, "on_each_pair's_order": {"agree": 1, "disagree": 0}}, "r²SCAN+rVV10 against rev-vdW-DF2": {"on_each_member's_sign": {"agree": 2, "disagree": 0}, "on_each_pair's_order": {"agree": 1, "disagree": 0}, "mean_difference": -0.305, "mean_absolute_difference_as_percent_of_the_mean_size": 15.7, "mean_absolute_difference_in_changes_between_members_as_percent_of_their_mean_size": 6.4}, "optB88-vdW against rev-vdW-DF2": {"on_each_member's_sign": {"agree": 2, "disagree": 0}, "on_each_pair's_order": {"agree": 1, "disagree": 0}, "mean_difference": -0.55, "mean_absolute_difference_as_percent_of_the_mean_size": 28.3, "mean_absolute_difference_in_changes_between_members_as_percent_of_their_mean_size": 1.8}, "BEEF-vdW against rev-vdW-DF2": {"on_each_member's_sign": {"agree": 2, "disagree": 0}, "on_each_pair's_order": {"agree": 1, "disagree": 0}, "mean_difference": 0.095, "mean_absolute_difference_as_percent_of_the_mean_size": 6.4, "mean_absolute_difference_in_changes_between_members_as_percent_of_their_mean_size": 22.9}}}, {"quantity": "the change of work function, in eV", "methods_and_checks": ["Plane-wave PAW DFT in VASP 6.6.1, at 0 K with no vibrations. rev-vdW-DF2 relaxed the structures, and r²SCAN+rVV10, optB88-vdW and BEEF-vdW are single points on those. The values are for the face as it was prepared, unless a doubt says otherwise. These calculations missed our marks against measured monolayers, as their changes of work function are off by 69 to 87%, mostly too negative, and their energies are unchecked. A second, harder search of 55 random layers found a packing over 0.1 eV lower for 3 of them, by up to 0.3 eV (16%). It moved their changes of work function, which depend strongly on the packing, by about 0.14 eV (12%) on average, and by up to 1.6 eV."], "members": [{"member": "O–H* + R–Si(OH)₃ → O–Si(OH)₂R* + H₂O", "rev-vdW-DF2": 0.93, "r²SCAN+rVV10": 0.95, "optB88-vdW": 0.93, "BEEF-vdW": 0.92}, {"member": "O–H* + R–SiMe₂(NMe₂) → O–SiMe₂R* + HNMe₂", "rev-vdW-DF2": 0.99, "r²SCAN+rVV10": 1.02, "optB88-vdW": 1.0, "BEEF-vdW": 1.0}], "agreement": {"margin": 0.3, "all methods": {"on_each_member's_sign": {"agree": 2, "disagree": 0}, "on_each_pair's_order": {"agree": 0, "disagree": 0, "too_close_to_tell": 1}}, "r²SCAN+rVV10 against rev-vdW-DF2": {"on_each_member's_sign": {"agree": 2, "disagree": 0}, "on_each_pair's_order": {"agree": 0, "disagree": 0, "too_close_to_tell": 1}, "mean_difference": 0.025, "mean_absolute_difference_as_percent_of_the_mean_size": 2.6, "mean_absolute_difference_in_changes_between_members_as_percent_of_their_mean_size": null}, "optB88-vdW against rev-vdW-DF2": {"on_each_member's_sign": {"agree": 2, "disagree": 0}, "on_each_pair's_order": {"agree": 0, "disagree": 0, "too_close_to_tell": 1}, "mean_difference": 0.005, "mean_absolute_difference_as_percent_of_the_mean_size": 0.5, "mean_absolute_difference_in_changes_between_members_as_percent_of_their_mean_size": null}, "BEEF-vdW against rev-vdW-DF2": {"on_each_member's_sign": {"agree": 2, "disagree": 0}, "on_each_pair's_order": {"agree": 0, "disagree": 0, "too_close_to_tell": 1}, "mean_difference": 0.0, "mean_absolute_difference_as_percent_of_the_mean_size": 1.0, "mean_absolute_difference_in_changes_between_members_as_percent_of_their_mean_size": null}}}]}